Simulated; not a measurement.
{"formula": "OsF7", "space_group": "P-1", "property": "magnetic ground state among collinear orders", "method": {"name": "r²SCAN+rVV10", "program": "dft", "known_error": "On insulators without a U in our tests, it told rightly whether a magnet has a net moment or is an antiferromagnet in 124 of 135, missed measured ordered moments by 0.4 μB on average, and gave an order to 9 of 22 that really have none. Its competing phases and elements may have used any of our builds. Put on one zero, their energies agreed within 0.13 meV per atom in nine of ten, but about one magnetic run in fifty ended in another state."}, "notes": ["The moments are spins alone, and a site's is that within a sphere whose radius is about 0.4 of its atom's shortest bond. That holds only a third to three quarters of a 4d or 5d ion's spin.", "A label such as F1 counts that element's sites, in the structure's order.", "The values with spin–orbit coupling rest on a further run, with no atom moved and the spins started along c. All the others leave it out.", "The ground state's two gaps alone don't show whether spin–orbit coupling has inverted the bands.", "Without a U, the gap in r²SCAN+rVV10 of a compound with moments on an open d shell can be several times too narrow.", "The magnetic orders were compared without spin–orbit coupling, which is strong on Os, and can change which is lowest."], "caution": "Some of these results are doubtful; see the notes after them.", "structure": {"cell": {"a": 4.98, "b": 4.989, "c": 9.329, "alpha": 84.5, "beta": 103.17, "gamma": 115.04}, "sites": [["Os", "2i", 0.2077, 0.3359, 0.2465], ["F", "2i", -0.0075, 0.4119, 0.7929], ["F", "2i", 0.01, 0.7205, 0.6085], ["F", "2i", 0.4247, 0.1827, 0.169], ["F", "2i", 0.1302, 0.9494, 0.8629], ["F", "2i", 0.3126, 0.553, 0.0785], ["F", "2i", 0.2977, 0.0706, 0.3853], ["F", "2i", 0.5461, 0.6255, 0.3524]], "relaxed_in": "r²SCAN+rVV10", "starting_structure": "a guess, made by putting other elements into another crystal's structure, and relaxing or resizing it with learned potentials"}, "values": {"magnetic_order": "antiferromagnetic", "kind_of_order_is_decided_in_this_method": false, "net_moment_μB_per_formula_unit": 0.0, "site_moments_μB": {"Os": [0.43, -0.43], "F1": [0.05, -0.05], "F4": [0.08, -0.08], "F5": [0.04, -0.04], "F6": [0.07, -0.07], "F7": [0.06, -0.06]}, "with_spin_orbit": {"sizes_of_spin_moments_μB": {"Os": 0.39}}, "without_it_on_the_same_k_points": {"sizes_of_spin_moments_μB": {"Os": 0.43}}, "list_of_orders": [{"order": "parallel spins", "energy_meV_per_magnetic_atom": 0}, {"order": "the ground state's order (spins opposed in none of the Os–Os pairs at 4.98 Å and all at 5.00 Å)", "energy_meV_per_magnetic_atom": 0.1}, {"order": "spins opposed in 4/5 of the Os–Os pairs at 4.98 Å and all at 5.00 Å", "energy_meV_per_magnetic_atom": 3.1}, {"order": "spins opposed in 2/5 of the Os–Os pairs at 4.98 Å and all at 5.00 Å", "energy_meV_per_magnetic_atom": 3.2}, {"order": "spins opposed in all of the Os–Os pairs at 4.98 Å and all at 5.00 Å", "energy_meV_per_magnetic_atom": 7.1}]}, "ground_state": {"method": "r²SCAN+rVV10", "program": "dft", "energy_above_hull_meV_per_atom": 0}, "notes_on_the_results": {"notes": ["By their coarse meshes of k-points, the list's energies can be several meV off.", "The crystal's relaxation moved far from the starting structure.", "The magnetic order is undecided, since the lowest states are too close to rank with confidence. One of them has a net moment of 1.0 μB per formula unit, and the values are for another. Spins are parallel out to 4.98 Å, and opposed in all of the Os–Os pairs at 5.02 Å and in none at 5.35 Å. The spins form (001) layers 4.6 Å apart, two up and two down.", "This is the lowest state found from 22 collinear starts. The list's distances and energies, per Os, are from rougher runs with fewer k-points, on the structure relaxed from parallel spins. With the two compared states relaxed and with the full k-points, this state lies 0.3 meV per Os below parallel spins. The list leaves out further states, from +3.4 up."]}}